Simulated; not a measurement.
{"subject": "Diffusion of Mo's own atoms along the coincidence interface of Mo(110) with Ti(0001)", "series": ["Solutes and the host's own atoms diffusing along the coincidence interface of Mo(110) with Ti(0001), in which the moving element changes", "Diffusion of the host's own atoms along interfaces of Mo (bcc), in which the liner or cap changes"], "method": "Plane-wave PAW r²SCAN, at a cutoff of 450 eV, with no spin–orbit coupling, zero-point energy, tunnelling or entropy. The periodic cell has 146 sites and one defect, 7.7 Å from its images. Its size is fixed, as are the atoms at its second interface, 13.4 Å away through the Mo and 9.2 Å on the other side. The perfect crystal's cell has 128 sites, and meshes that are about as dense. A learned potential proposed the defect's forms and the hops between them, some of several atoms at once, from 4.5 Å into the Mo, where heights are negative, to 1.0 Å beyond the interface. An optimiser of ours then relaxed on r²SCAN's forces the forms that might be lowest, and the forms and saddles of the lowest routes, aiming at 0.03 eV/Å, on 3 k-points and with a Gaussian smearing of 0.25 eV. Those runs had no spin. Hops in which atoms pass from site to site in a ring round the cell were left out. Each relaxed hop was traced from end to end, in steps that move no atom by more than about 1 Å, so a short one may have no points but its ends and its top. No frequencies were calculated. Each energy is a single point on 24 k-points, with a search for lower electronic states, extrapolated from a smearing of 0.15 eV. There the program solves a few k-points and interpolates to the rest, and the search's trials take a coarser mesh. The other methods are such single points on r²SCAN's deciding structures, on 24 k-points, scaled to their own volume of Mo: PBEsol (330 eV, lengths × 0.9932) and RPBE (330 eV, lengths × 1.008). Lengths, charges and moments are r²SCAN's. A route is a chain of hops that carries the defect on without end, at least partly along the named direction, and its migration barrier is its highest point over that defect's lowest form. An activation energy adds the cost of forming that defect, with the host's atoms taken from or given to the perfect crystal.", "known_errors": "In random cases without a gap, a second search, twice as hard and on another potential, changed the easiest direction's value by 0.03 eV on average (2% of the mean value), and by over 0.1 eV in 4 of 32, and the other direction's by 0.02 eV on average (1% of the mean value), and by over 0.1 eV in 3 of 32. In tests, mostly of metals' grain boundaries, a new search in a cell of about twice the area changed the easiest direction's value by 0.15 eV on average (8% of the mean value), and by over 0.1 eV in 7 of 12, and the other direction's by 0.13 eV on average (6% of the mean value), and by over 0.1 eV in 3 of 11. One ordered boundary or interface at 0 K isn't a real one, which is more disordered and has many routes.", "lab_check": "This sort missed its lab check, of activation energies along wires' interfaces. Differences between liners or caps were off by 0.39 eV, or 128% of their measured size. Real liners and caps are often amorphous, and ours are crystals.", "clean_interface": {"method": "r²SCAN", "surface_cells_of_wire_and_partner": [15, 14], "angle_between_their_shortest_lattice_vectors_deg": 0.4, "wire_strain_percent": 0, "partner_principal_strains_percent": [1.4, -0.6], "wire_thickness_A": 13.4, "partner_thickness_A": 9.2, "wire_atoms_in_a_full_layer": 15, "wire_atoms_added_at_the_interface": 0, "wires_outer_layers": [{"atoms": 15, "spacing_from_the_partners_first_layer_A": 2.27}], "pairs_across_the_interface": {"Mo-Ti": {"shortest_A": 2.65, "within_3.77_A": {"pairs_per_nm2": 53.2, "mean_A": 3.0}}}, "work_of_separation_J_m2": 4.78, "work_of_parting_one_layer_within_the_wire_J_m2": 5.77, "partner": "Every layer of it has distorted, by 0.18 to 0.34 Å.", "found_by": "learned potentials' searches over translations and the number of the wire's atoms, with the lowest forms relaxed in r²SCAN. The orientation and termination were chosen, and the interface was kept sharp."}, "doubts": ["Some of these results are doubtful; see the notes after them."], "in_the_perfect_crystal": [{"defect": "the Mo vacancy", "searched": {"PET-MAD": {"starts": 5, "forms": 1, "paths": 2}, "r²SCAN": {"forms": 1, "paths": 1}}, "forms": [{"form": "A", "emptiest_Mo_site_before_it_was_emptied": {"neighbours_A": {"Mo": [2.73, 2.73, 2.73, 2.73, 2.73, 2.73, 2.73, 2.73, 3.15, 3.15, 3.15, 3.15, 3.15, 3.15]}, "next_atom_beyond_those_A": 4.46, "Voronoi_volume_A3": 15.6}, "nearest_atom_to_that_site_now_A": 2.71, "over_the_lowest_form_eV": {"r²SCAN": 0.0}}], "formation_energy_eV": {"r²SCAN": 3.06, "PBEsol": 2.98, "RPBE": 2.76}, "main_hops": [{"hop": 1, "between_forms": ["A", "A"], "atoms_that_move_A": [["Mo", 2.7]], "Mo_at_the_top": {"neighbours_A": {"Mo": [2.65, 2.65, 2.66, 2.68, 2.68, 2.69]}, "next_atom_beyond_those_A": 3.27, "Voronoi_volume_A3": 19.3, "Bader_charge_e": 0.13}, "top_over_its_two_ends_eV": {"r²SCAN": [1.35, 1.35]}, "top_over_the_lowest_form_eV": {"r²SCAN": 1.35}}], "lowest_route_in_any_direction": {"hops_in_a_repeat": 1, "repeat_A": 2.74, "highest_hop": 1, "migration_barrier_eV": {"r²SCAN": 1.35, "PBEsol": 1.25, "RPBE": 1.19}}}, {"defect": "the Mo interstitial", "searched": {"PET-MAD": {"starts": 39, "forms": 3, "paths": 282}, "r²SCAN": {"forms": 3, "paths": 6, "further_tops_looked_at": 29}}, "forms": [{"form": "A", "Mo_atom_farthest_off_a_site": {"neighbours_A": {"Mo": [2.22, 2.28, 2.49, 2.63, 2.63, 2.77, 2.78]}, "next_atom_beyond_those_A": 3.04, "Voronoi_volume_A3": 13.9, "from_the_nearest_Mo_site_A": 1.11, "Bader_charge_e": -0.23}, "host_atoms_well_off_their_sites": 2, "over_the_lowest_form_eV": {"r²SCAN": 0.0}}, {"form": "B", "Mo_atom_farthest_off_a_site": {"neighbours_A": {"Mo": [2.22, 2.28, 2.49, 2.63, 2.63, 2.77, 2.77]}, "next_atom_beyond_those_A": 3.03, "Voronoi_volume_A3": 13.9, "from_the_nearest_Mo_site_A": 1.11, "Bader_charge_e": -0.23}, "host_atoms_well_off_their_sites": 2, "over_the_lowest_form_eV": {"r²SCAN": 0.0}}], "formation_energy_eV": {"r²SCAN": 7.97, "PBEsol": 7.82, "RPBE": 7.41}, "main_hops": [{"hop": 1, "between_forms": ["A", "B"], "atoms_that_move_A": [["Mo", 0.72]], "Mo_at_the_top": {"neighbours_A": {"Mo": [2.25, 2.25, 2.54, 2.54, 2.7, 2.7, 2.85, 2.86]}, "next_atom_beyond_those_A": 3.25, "Voronoi_volume_A3": 13.9, "Bader_charge_e": -0.26}, "top_over_its_two_ends_eV": {"r²SCAN": [0.07, 0.07]}, "top_over_the_lowest_form_eV": {"r²SCAN": 0.07}}], "lowest_route_in_any_direction": {"hops_in_a_repeat": 2, "repeat_A": 5.46, "highest_hop": 1, "migration_barrier_eV": {"r²SCAN": 0.07, "PBEsol": 0.05, "RPBE": 0.06}}}], "at_the_interface": [{"defect": "the Mo vacancy", "searched": {"PET-MAD": {"starts": 62, "forms": 32, "paths": 166}, "r²SCAN": {"forms": 15, "paths": 8, "further_tops_looked_at": 12}}, "forms": [{"form": "A", "emptiest_Mo_site_before_it_was_emptied": {"height_A": -1.17, "neighbours_A": {"Mo": [2.67, 2.7, 2.7, 2.71, 2.73, 2.74, 3.12, 3.13, 3.17, 3.19], "Ti": [2.73, 2.95, 2.98]}, "next_atom_beyond_those_A": 3.91, "Voronoi_volume_A3": 15.9}, "nearest_atom_to_that_site_now_A": 1.97, "over_the_lowest_form_eV": {"r²SCAN": 0.0}}, {"form": "B", "emptiest_Mo_site_before_it_was_emptied": {"height_A": -1.13, "neighbours_A": {"Mo": [2.7, 2.71, 2.73, 2.74, 2.75, 2.76, 3.14, 3.15, 3.19, 3.2], "Ti": [2.78, 2.81, 3.39, 3.39]}, "next_atom_beyond_those_A": 4.39, "Voronoi_volume_A3": 16.4}, "nearest_atom_to_that_site_now_A": 2.63, "over_the_lowest_form_eV": {"r²SCAN": 0.01}}, {"form": "C", "emptiest_Mo_site_before_it_was_emptied": {"height_A": -1.18, "neighbours_A": {"Mo": [2.65, 2.7, 2.71, 2.71, 2.73, 2.73, 3.12, 3.13, 3.14, 3.2], "Ti": [2.68, 2.86, 3.07]}, "next_atom_beyond_those_A": 4.01, "Voronoi_volume_A3": 15.6}, "nearest_atom_to_that_site_now_A": 2.1, "over_the_lowest_form_eV": {"r²SCAN": 0.02}}, {"form": "D", "emptiest_Mo_site_before_it_was_emptied": {"height_A": -1.18, "neighbours_A": {"Mo": [2.65, 2.7, 2.71, 2.71, 2.73, 2.73, 3.12, 3.13, 3.14, 3.2], "Ti": [2.68, 2.86, 3.07]}, "next_atom_beyond_those_A": 4.01, "Voronoi_volume_A3": 15.6}, "nearest_atom_to_that_site_now_A": 2.07, "over_the_lowest_form_eV": {"r²SCAN": 0.02}}, {"form": "E", "emptiest_Mo_site_before_it_was_emptied": {"height_A": -1.16, "neighbours_A": {"Mo": [2.66, 2.7, 2.72, 2.73, 2.74, 2.74, 3.12, 3.13, 3.14, 3.21], "Ti": [2.67, 2.85, 3.09]}, "next_atom_beyond_those_A": 3.98, "Voronoi_volume_A3": 15.7}, "nearest_atom_to_that_site_now_A": 2.38, "over_the_lowest_form_eV": {"r²SCAN": 0.03}}, {"form": "F", "emptiest_Mo_site_before_it_was_emptied": {"height_A": -1.13, "neighbours_A": {"Mo": [2.7, 2.7, 2.73, 2.73, 2.73, 2.76, 3.14, 3.14, 3.19, 3.21], "Ti": [2.75, 2.9, 3.11]}, "next_atom_beyond_those_A": 3.66, "Voronoi_volume_A3": 16.2}, "nearest_atom_to_that_site_now_A": 2.53, "over_the_lowest_form_eV": {"r²SCAN": 0.04}}, {"form": "G", "emptiest_Mo_site_before_it_was_emptied": {"height_A": -1.14, "neighbours_A": {"Mo": [2.7, 2.71, 2.72, 2.72, 2.73, 2.76, 3.13, 3.14, 3.19, 3.2], "Ti": [2.77, 2.87, 3.1]}, "next_atom_beyond_those_A": 3.66, "Voronoi_volume_A3": 16.2}, "nearest_atom_to_that_site_now_A": 2.53, "over_the_lowest_form_eV": {"r²SCAN": 0.06}}, {"form": "H", "emptiest_Mo_site_before_it_was_emptied": {"height_A": -1.13, "neighbours_A": {"Ti": [2.65, 2.79, 3.14], "Mo": [2.67, 2.72, 2.73, 2.74, 2.75, 2.75, 3.12, 3.12, 3.16, 3.17]}, "next_atom_beyond_those_A": 3.64, "Voronoi_volume_A3": 15.7}, "nearest_atom_to_that_site_now_A": 2.36, "over_the_lowest_form_eV": {"r²SCAN": 0.08}}, {"form": "I", "emptiest_Mo_site_before_it_was_emptied": {"height_A": -1.15, "neighbours_A": {"Ti": [2.66, 2.8, 3.12], "Mo": [2.66, 2.71, 2.72, 2.73, 2.74, 2.74, 3.12, 3.12, 3.16, 3.17]}, "next_atom_beyond_those_A": 3.66, "Voronoi_volume_A3": 15.7}, "nearest_atom_to_that_site_now_A": 2.15, "over_the_lowest_form_eV": {"r²SCAN": 0.09}}, {"form": "J", "emptiest_Mo_site_before_it_was_emptied": {"height_A": -1.13, "neighbours_A": {"Ti": [2.67, 2.76, 3.17, 3.47], "Mo": [2.68, 2.71, 2.74, 2.74, 2.75, 2.75, 3.11, 3.12, 3.14, 3.17]}, "next_atom_beyond_those_A": 4.33, "Voronoi_volume_A3": 15.7}, "nearest_atom_to_that_site_now_A": 2.19, "over_the_lowest_form_eV": {"r²SCAN": 0.23}}, {"form": "K", "emptiest_Mo_site_before_it_was_emptied": {"height_A": -3.39, "neighbours_A": {"Mo": [2.7, 2.7, 2.71, 2.71, 2.72, 2.72, 2.76, 2.76, 3.13, 3.13, 3.13, 3.13, 3.16, 3.17]}, "next_atom_beyond_those_A": 4.41, "Voronoi_volume_A3": 15.5}, "nearest_atom_to_that_site_now_A": 2.68, "over_the_lowest_form_eV": {"r²SCAN": 0.31}}, {"form": "L", "emptiest_Mo_site_before_it_was_emptied": {"height_A": -1.11, "neighbours_A": {"Ti": [2.71, 2.71, 3.26, 3.3], "Mo": [2.71, 2.72, 2.74, 2.74, 2.76, 2.76, 3.1, 3.11, 3.15, 3.15]}, "next_atom_beyond_those_A": 4.44, "Voronoi_volume_A3": 15.8}, "nearest_atom_to_that_site_now_A": 2.51, "over_the_lowest_form_eV": {"r²SCAN": 0.44}}], "main_hops": [{"hop": 1, "between_forms": ["I", "C"], "atoms_that_move_A": [["Mo", 2.56]], "Mo_at_the_top": {"height_A": -1.03, "neighbours_A": {"Ti": [2.62, 2.82, 2.94], "Mo": [2.65, 2.71, 2.71, 2.76]}, "next_atom_beyond_those_A": 3.24, "Voronoi_volume_A3": 19.1}, "top_over_its_two_ends_eV": {"r²SCAN": [0.86, 0.94]}, "top_over_the_lowest_form_eV": {"r²SCAN": 0.95}}, {"hop": 2, "between_forms": ["A", "C"], "atoms_that_move_A": [["Mo", 2.55]], "Mo_at_the_top": {"height_A": -1.03, "neighbours_A": {"Ti": [2.63, 2.77, 2.99], "Mo": [2.65, 2.7, 2.71, 2.77, 3.22]}, "next_atom_beyond_those_A": 3.31, "Voronoi_volume_A3": 19.1}, "top_over_its_two_ends_eV": {"r²SCAN": [0.97, 0.95]}, "top_over_the_lowest_form_eV": {"r²SCAN": 0.97}}, {"hop": 3, "between_forms": ["A", "J"], "atoms_that_move_A": [["Mo", 2.67], ["Ti", 0.96]], "Mo_at_the_top": {"height_A": -1.06, "neighbours_A": {"Ti": [2.56, 2.88, 3.01, 3.21], "Mo": [2.6, 2.64, 2.65, 2.84, 3.07]}, "next_atom_beyond_those_A": 3.38, "Voronoi_volume_A3": 18.5}, "top_over_its_two_ends_eV": {"r²SCAN": [1.02, 0.79]}, "top_over_the_lowest_form_eV": {"r²SCAN": 1.02}}, {"hop": 4, "between_forms": ["I", "J"], "atoms_that_move_A": [["Mo", 2.58]], "Mo_at_the_top": {"height_A": -1.03, "neighbours_A": {"Ti": [2.62, 2.85, 2.9], "Mo": [2.64, 2.71, 2.71, 2.76]}, "next_atom_beyond_those_A": 3.25, "Voronoi_volume_A3": 19.0}, "top_over_its_two_ends_eV": {"r²SCAN": [0.94, 0.8]}, "top_over_the_lowest_form_eV": {"r²SCAN": 1.03}}, {"hop": 5, "between_forms": ["F", "H"], "atoms_that_move_A": [["Mo", 2.71]], "Mo_at_the_top": {"height_A": -1.03, "neighbours_A": {"Ti": [2.51, 2.95, 3.1], "Mo": [2.61, 2.63, 2.64, 2.84, 3.11]}, "next_atom_beyond_those_A": 3.25, "Voronoi_volume_A3": 18.8}, "top_over_its_two_ends_eV": {"r²SCAN": [1.04, 1.0]}, "top_over_the_lowest_form_eV": {"r²SCAN": 1.08}}, {"hop": 6, "between_forms": ["H", "L"], "atoms_that_move_A": [["Mo", 2.67]], "Mo_at_the_top": {"height_A": -1.09, "neighbours_A": {"Mo": [2.62, 2.63, 2.7, 2.8, 3.08, 3.27], "Ti": [2.64, 2.8, 3.0]}, "next_atom_beyond_those_A": 3.29, "Voronoi_volume_A3": 18.6}, "top_over_its_two_ends_eV": {"r²SCAN": [1.07, 0.72]}, "top_over_the_lowest_form_eV": {"r²SCAN": 1.15}}, {"hop": 7, "between_forms": ["F", "A"], "atoms_that_move_A": [["Mo", 2.79]], "Mo_at_the_top": {"height_A": -1.01, "neighbours_A": {"Ti": [2.46, 3.08, 3.15], "Mo": [2.58, 2.63, 2.68, 2.86]}, "next_atom_beyond_those_A": 3.16, "Voronoi_volume_A3": 18.8}, "top_over_its_two_ends_eV": {"r²SCAN": [1.24, 1.28]}, "top_over_the_lowest_form_eV": {"r²SCAN": 1.28}}, {"hop": 8, "between_forms": ["J", "L"], "atoms_that_move_A": [["Mo", 2.67]], "Mo_at_the_top": {"height_A": -1.09, "neighbours_A": {"Mo": [2.63, 2.63, 2.67, 2.77, 3.11], "Ti": [2.64, 2.77, 3.01, 3.22]}, "next_atom_beyond_those_A": 3.3, "Voronoi_volume_A3": 18.4}, "top_over_its_two_ends_eV": {"r²SCAN": [1.07, 0.86]}, "top_over_the_lowest_form_eV": {"r²SCAN": 1.3}}], "lowest_route_along_[-111]": {"hops_in_a_repeat": 5, "repeat_A": {"[-111]": 13.64, "[1-12]": 0.0}, "highest_hop": 8, "migration_barrier_eV": {"r²SCAN": 1.3, "PBEsol": 1.27, "RPBE": 1.2}}, "lowest_route_along_[1-12]": {"hops_in_a_repeat": 4, "repeat_A": {"[-111]": 0.0, "[1-12]": 7.72}, "highest_hop": 4, "migration_barrier_eV": {"r²SCAN": 1.03, "PBEsol": 0.99, "RPBE": 0.94}}}, {"defect": "the Mo interstitial", "searched": {"PET-MAD": {"starts": 272, "forms": 6, "paths": 128}, "r²SCAN": {"forms": 7, "paths": 10, "further_tops_looked_at": 31}}, "forms": [{"form": "A", "Mo_atom_farthest_off_a_site": {"height_A": 1.07, "neighbours_A": {"Ti": [2.52, 2.57, 2.6, 2.67, 2.67, 2.9], "Mo": [2.66, 2.82, 3.17, 3.18]}, "next_atom_beyond_those_A": 3.22, "Voronoi_volume_A3": 15.3, "from_the_nearest_Mo_site_A": 2.6, "moment_muB": -0.0}, "host_atoms_well_off_their_sites": 3, "over_the_lowest_form_eV": {"r²SCAN": 0.0}}, {"form": "B", "Mo_atom_farthest_off_a_site": {"height_A": -1.13, "neighbours_A": {"Mo": [2.25, 2.32, 2.54, 2.6], "Ti": [2.78]}, "next_atom_beyond_those_A": 2.86, "Voronoi_volume_A3": 14.7, "from_the_nearest_Mo_site_A": 1.21}, "host_atoms_well_off_their_sites": 2, "over_the_lowest_form_eV": {"r²SCAN": 6.05}}, {"form": "C", "Mo_atom_farthest_off_a_site": {"height_A": -1.13, "neighbours_A": {"Mo": [2.28, 2.32, 2.55, 2.59, 2.87], "Ti": [2.77]}, "next_atom_beyond_those_A": 2.89, "Voronoi_volume_A3": 14.7, "from_the_nearest_Mo_site_A": 1.31}, "host_atoms_well_off_their_sites": 3, "over_the_lowest_form_eV": {"r²SCAN": 6.21}}, {"form": "D", "Mo_atom_farthest_off_a_site": {"height_A": -1.14, "neighbours_A": {"Mo": [2.29, 2.34, 2.53, 2.64, 2.8, 2.81], "Ti": [2.74, 2.87]}, "next_atom_beyond_those_A": 3.14, "Voronoi_volume_A3": 14.6, "from_the_nearest_Mo_site_A": 1.28}, "host_atoms_well_off_their_sites": 2, "over_the_lowest_form_eV": {"r²SCAN": 6.43}}, {"form": "E", "Mo_atom_farthest_off_a_site": {"height_A": -1.14, "neighbours_A": {"Mo": [2.28, 2.34, 2.53, 2.63, 2.8, 2.83], "Ti": [2.75]}, "next_atom_beyond_those_A": 2.89, "Voronoi_volume_A3": 14.5, "from_the_nearest_Mo_site_A": 1.3}, "host_atoms_well_off_their_sites": 2, "over_the_lowest_form_eV": {"r²SCAN": 6.44}}, {"form": "F", "Mo_atom_farthest_off_a_site": {"height_A": -1.12, "neighbours_A": {"Mo": [2.3, 2.34, 2.53, 2.64, 2.8, 2.81], "Ti": [2.75, 2.84]}, "next_atom_beyond_those_A": 3.15, "Voronoi_volume_A3": 14.6, "from_the_nearest_Mo_site_A": 1.32}, "host_atoms_well_off_their_sites": 3, "over_the_lowest_form_eV": {"r²SCAN": 6.48}}, {"form": "G", "Mo_atom_farthest_off_a_site": {"height_A": -0.95, "neighbours_A": {"Mo": [2.33, 2.36, 2.61, 2.66, 2.75, 2.88], "Ti": [2.68, 2.76]}, "next_atom_beyond_those_A": 3.26, "Voronoi_volume_A3": 14.9, "from_the_nearest_Mo_site_A": 1.23}, "host_atoms_well_off_their_sites": 2, "over_the_lowest_form_eV": {"r²SCAN": 6.52}}], "main_hops": [{"hop": 1, "between_forms": ["B", "A"], "atoms_that_move_A": [["Mo", 2.56], ["Ti", 1.19], ["Mo", 1.12], ["Ti", 0.99], ["Ti", 0.95], ["Ti", 0.91]], "Mo_at_the_top": {"height_A": -0.75, "neighbours_A": {"Mo": [2.25, 2.33, 2.59, 2.78, 2.84], "Ti": [2.56, 2.7]}, "next_atom_beyond_those_A": 3.12, "Voronoi_volume_A3": 14.6}, "top": "Its higher end, as no barrier was found between the two.", "top_over_its_two_ends_eV": {"r²SCAN": [0.0, 6.05]}, "top_over_the_lowest_form_eV": {"r²SCAN": 6.05}}, {"hop": 2, "between_forms": ["B", "C"], "atoms_that_move_A": [["Mo", 0.77]], "Mo_at_the_top": {"height_A": -1.13, "neighbours_A": {"Mo": [2.28, 2.32, 2.55, 2.59, 2.87], "Ti": [2.77]}, "next_atom_beyond_those_A": 2.89, "Voronoi_volume_A3": 14.7}, "top": "Its higher end, as no barrier was found between the two.", "top_over_its_two_ends_eV": {"r²SCAN": [0.17, 0.0]}, "top_over_the_lowest_form_eV": {"r²SCAN": 6.21}}, {"hop": 3, "between_forms": ["A", "C"], "atoms_that_move_A": [["Mo", 2.72], ["Mo", 2.4], ["Ti", 1.39], ["Mo", 1.09], ["Ti", 0.98], ["Ti", 0.86], ["Mo", 0.81]], "Mo_at_the_top": {"height_A": -1.07, "neighbours_A": {"Mo": [2.45, 2.46, 2.48, 2.69, 2.74, 3.0, 3.04, 3.04], "Ti": [2.68]}, "next_atom_beyond_those_A": 3.1, "Voronoi_volume_A3": 15.2}, "top_over_its_two_ends_eV": {"r²SCAN": [6.31, 0.1]}, "top_over_the_lowest_form_eV": {"r²SCAN": 6.31}}, {"hop": 4, "between_forms": ["A", "E"], "atoms_that_move_A": [["Mo", 2.56], ["Mo", 2.54], ["Mo", 2.03], ["Mo", 1.5], ["Ti", 1.25], ["Mo", 1.05], ["Ti", 0.95], ["Ti", 0.81]], "Mo_at_the_top": {"height_A": -1.14, "neighbours_A": {"Mo": [2.61, 2.62, 2.64, 2.67, 2.79, 2.8, 3.11, 3.2, 3.22, 3.24], "Ti": [2.75, 2.93, 3.25]}, "next_atom_beyond_those_A": 3.58, "Voronoi_volume_A3": 16.0}, "top_over_its_two_ends_eV": {"r²SCAN": [6.47, 0.03]}, "top_over_the_lowest_form_eV": {"r²SCAN": 6.47}}, {"hop": 5, "between_forms": ["F", "C"], "atoms_that_move_A": [["Mo", 1.15], ["Mo", 1.05], ["Mo", 1.05], ["Mo", 0.86], ["Mo", 0.82]], "Mo_at_the_top": {"height_A": -0.91, "neighbours_A": {"Mo": [2.3, 2.4, 2.62, 2.69, 2.72], "Ti": [2.59, 2.86]}, "next_atom_beyond_those_A": 3.03, "Voronoi_volume_A3": 14.9}, "top": "Its higher end, as no barrier was found between the two.", "top_over_its_two_ends_eV": {"r²SCAN": [0.0, 0.27]}, "top_over_the_lowest_form_eV": {"r²SCAN": 6.48}}, {"hop": 6, "between_forms": ["F", "D"], "atoms_that_move_A": [["Mo", 1.54], ["Mo", 1.42], ["Mo", 1.4], ["Mo", 1.09], ["Mo", 1.06]], "Mo_at_the_top": {"height_A": -0.96, "neighbours_A": {"Mo": [2.34, 2.35, 2.62, 2.62, 2.8, 2.81], "Ti": [2.72, 2.73]}, "next_atom_beyond_those_A": 3.32, "Voronoi_volume_A3": 14.8}, "top_over_its_two_ends_eV": {"r²SCAN": [0.05, 0.1]}, "top_over_the_lowest_form_eV": {"r²SCAN": 6.53}}], "lowest_route_along_[-111]": {"hops_in_a_repeat": 5, "repeat_A": {"[-111]": 13.64, "[1-12]": 15.44}, "highest_hop": 6, "migration_barrier_eV": {"r²SCAN": 6.53, "PBEsol": 6.72, "RPBE": 6.08}}, "lowest_route_along_[1-12]": {"hops_in_a_repeat": 3, "repeat_A": {"[-111]": 0.0, "[1-12]": 7.72}, "highest_hop": 3, "migration_barrier_eV": {"r²SCAN": 6.31, "PBEsol": 6.46, "RPBE": 5.85}}}], "no_result": "These searches give no activation energy along the interface.", "notes_on_the_results": {"doubts": ["For the Mo vacancy, at the interface: the host can rebuild around it into a structure that is 0.95 eV lower in r²SCAN, at the relaxations' settings. That was set aside, so its forms here are only metastable, and a route through rebuilt ones might have a lower top.", "For the Mo interstitial, at the interface: in this narrow cell it can travel through its periodic image, by a closed row of displaced atoms or by leaving a part of itself behind, which is no lone defect's route. Such forms, and the hops whose proposed paths do so, were set aside. ", "For the Mo interstitial, at the interface: the host can rebuild around it into a structure that is 0.10 eV lower in r²SCAN, at the relaxations' settings. That was set aside, so its forms here are only metastable, and a route through rebuilt ones might have a lower top.", "For the Mo interstitial, at the interface: its formation energy is negative, so the clean interface isn't in its lowest structure, and no activation energy is given.", "For the Mo interstitial, at the interface: the final single point at its lowest form is magnetic, which lowers it by 0.07 eV in r²SCAN, and it wasn't relaxed in that state.", "For the Mo interstitial, at the interface: its highest hop along [-111] moves 5 atoms at once, by 6.5 Å in all, in a cell only 7.7 Å wide, so its barrier may depend on that width.", "For the Mo interstitial, at the interface: its highest hop along [1-12] moves 7 atoms at once, by 10.2 Å in all, in a cell only 7.7 Å wide, so its barrier may depend on that width."]}, "run_times": ["search for forms and paths on the learned potential PET-MAD, 4 runs (129 to 147 atoms): 23 to 2,490 s each on 16 vCPUs (AMD EPYC).", "r²SCAN relaxations of forms, paths and saddles in the DFT code, 96 runs (127 to 147 atoms): 37 to 12,339 s each on 8 vCPUs (AMD EPYC, AMD EPYC 9755, Intel Xeon).", "search for forms and paths on the learned potential PET-MAD, 41 runs (127 to 147 atoms): 2 to 2,439 s each on 8 vCPUs (AMD EPYC, Intel Xeon).", "r²SCAN single point, with a search for lower electronic states, in the DFT code, 21 runs (128 to 145 atoms): 265 to 4,959 s each on 16 vCPUs (AMD EPYC, Intel Xeon).", "PBEsol stresses of the perfect crystal, for its lattice, in the DFT code (1 atoms): 5 s on 16 vCPUs (AMD EPYC).", "PBEsol single point, with a search for lower electronic states, in the DFT code, 7 runs (128 to 145 atoms): 200 to 666 s each on 16 vCPUs (AMD EPYC, Intel Xeon).", "RPBE stresses of the perfect crystal, for its lattice, in the DFT code (1 atoms): 4 s on 16 vCPUs (AMD EPYC).", "RPBE single point, with a search for lower electronic states, in the DFT code, 7 runs (128 to 145 atoms): 136 to 963 s each on 16 vCPUs (AMD EPYC, Intel Xeon).", "r²SCAN single point, with a search for lower electronic states, in the DFT code, 16 runs (127 to 147 atoms): 32 to 146 s each on one H100.", "PBEsol single point, with a search for lower electronic states, in the DFT code, 7 runs (129 to 147 atoms): 20 to 27 s each on one H100.", "RPBE single point, with a search for lower electronic states, in the DFT code, 7 runs (129 to 147 atoms): 16 to 28 s each on one H100.", "r²SCAN single point, with a search for lower electronic states, in the DFT code, 2 runs (127 to 146 atoms): 33 to 52 s each on one H200.", "PBEsol single point, with a search for lower electronic states, in the DFT code, 3 runs (127 to 146 atoms): 19 to 22 s each on one H200.", "RPBE single point, with a search for lower electronic states, in the DFT code, 3 runs (127 to 146 atoms): 16 to 21 s each on one H200.", "r²SCAN relaxations of forms, paths and saddles in the DFT code, 2 runs (129 atoms): 15 to 31 s each on one H100."]}